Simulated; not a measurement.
{"formula": "Rb2PbIn2O6", "space_group": "C2/m", "property": "band gap", "method": {"name": "HSE06, without phonons or spin–orbit coupling, but for the values that name the coupling", "program": "dft", "known_error": "In our tests on 31 oxides and halides of Zn, Cd, Ga, In, Ge, Sn or Sb, HSE06's gap was nearly always narrower than the measured one, by 0.55 eV on average."}, "notes": ["The change that spin–orbit coupling makes to the gap is from HSE06 made self-consistent with it.", "Coordinates of k are in the reciprocal axes of the conventional cell."], "values": {"band_gap_eV": 3.07, "gap_type": "indirect", "valence_top_at": "zone-boundary point k = (0, 1, 0.5)", "conduction_bottom_at": "Γ", "least_direct_gap_eV": 3.15, "least_direct_gap_at": "Γ", "band_gap_with_spin_orbit_eV": 3.08, "least_direct_gap_with_spin_orbit_eV": 3.15}, "structure": {"cell": {"a": 5.737, "b": 9.922, "c": 6.868, "beta": 106.54}, "sites": [["Rb", "4g", 0, 0.1682, 0], ["Pb", "2c", 0, 0, 0.5], ["In", "4h", 0, 0.3345, 0.5], ["O", "4i", 0.2734, 0, 0.3314], ["O", "8j", 0.2226, 0.168, 0.6691]], "relaxed_in": "r²SCAN", "starting_structure": "a guess, made by putting other elements into another crystal's structure, and relaxing or resizing it with learned potentials"}, "ground_state": {"method": "r²SCAN", "program": "dft", "energy_above_hull_meV_per_atom": 0, "band_gap_eV": 2.18, "band_gap_with_spin_orbit_eV": 2.2, "magnetic_order": "none"}, "run_times": {"this_property": ["HSE06 single point with band energies, 2 runs (11 atoms): 9 s (3×3×3 k-mesh, bands at 2 k-points) and 14 s (48 k-points, bands at 4 k-points) on 16 vCPUs (AMD EPYC).", "HSE06+SOC single point with band energies (11 atoms, 3×3×3 k-mesh, bands at 2 k-points): 59 s on 16 vCPUs (AMD EPYC).", "Together these used 22 vCPU-minutes."]}}